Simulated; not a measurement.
{"material": "amorphous Si₄₅Al₃₂Y₂₃ oxide", "family": "silicate, aluminate and oxynitride glasses", "design": {"Al": 32, "Mg": 0, "Sr": 0, "La": 0, "Y": 23, "Sc": 0, "Ta": 0, "Ti": 0, "nitrogen": 0}, "nominal_atomic_percent": {"Si": 16.51, "Al": 11.74, "Y": 8.44, "O": 63.3}, "method": "One small cell of this glass, which a learned potential quenched from the melt. r²SCAN in the DFT code relaxed the atoms without spin, in a cell whose volume the potential had set, and HSE06 was run on the result. A gap lies between a cell's highest filled and lowest empty levels at Γ, so tail and defect states count. The formation energy is from the elements' crystals and O₂ and N₂ molecules, with no correction. The quench is many orders of magnitude faster than any real melt's, and the glass has no hydrogen or pores, so a deposited film may be denser or lighter. This composition may crystallise or unmix when it is really melted.", "check_against_measurements": "None of these values has been checked against measurements.", "atoms_in_the_cell": {"Al": 9, "O": 50, "Si": 13, "Y": 7}, "shows_crystalline_order": false, "formation_energy_ev_per_atom": -3.212, "r2scan_gap_ev": 4.732, "hse06_gap_ev": 5.82, "relaxation": {"converged": true, "steps": 6, "energy_change_ev": -0.094, "largest_force_left_ev_per_angstrom": 0.02}, "structure_from_the_learned_potential": {"cubic_cell_side_angstrom": 10.236, "positions_angstrom": {"Al": [[8.748, 8.941, 3.142], [0.699, 6.777, 3.806], [0.454, 9.018, 7.596], [5.921, 8.496, 8.817], [6.273, 6.964, 3.664], [3.458, 4.998, 7.853], [6.013, 3.905, 2.642], [3.185, 9.445, 6.874], [3.344, 8.142, 3.7]], "O": [[9.743, 10.093, 8.679], [8.128, 1.382, 6.99], [8.034, 4.846, 5.66], [2.4, 9.636, 3.567], [3.593, 0.834, 6.566], [4.309, 3.514, 2.663], [5.395, 2.272, 7.836], [2.223, 9.172, 8.43], [4.09, 5.902, 6.433], [9.539, 8.93, 1.554], [1.469, 9.439, 6.14], [9.701, 5.223, 8.981], [4.956, 2.927, 5.44], [6.146, 4.28, 0.864], [7.034, 9.897, 8.639], [3.918, 5.695, 1.089], [3.765, 8.38, 5.4], [7.895, 7.546, 3.712], [5.848, 5.308, 3.648], [2.443, 6.653, 3.83], [7.787, 1.319, 0.879], [0.788, 2.039, 2.127], [4.558, 9.897, 9.53], [6.99, 7.223, 7.986], [10.042, 2.579, 9.338], [8.28, 6.788, 0.637], [3.156, 8.213, 0.679], [0.034, 5.897, 5.155], [2.224, 2.819, 4.06], [4.622, 8.335, 7.568], [2.188, 0.421, 0.42], [5.441, 0.961, 1.848], [0.352, 0.919, 4.454], [3.091, 3.492, 7.056], [0.165, 7.282, 7.539], [10.032, 3.731, 6.858], [2.076, 5.711, 8.562], [0.107, 6.487, 2.249], [0.072, 8.531, 4.142], [9.867, 3.428, 4.234], [4.815, 7.701, 2.672], [4.799, 4.96, 9.006], [5.63, 7.472, 0.049], [6.087, 7.344, 5.403], [8.931, 9.159, 6.624], [3.969, 2.887, 0.182], [0.553, 7.349, 10.063], [7.061, 2.63, 3.16], [7.706, 0.067, 3.235], [7.778, 3.771, 8.372]], "Si": [[0.723, 2.346, 3.712], [9.427, 3.689, 8.403], [9.707, 7.343, 1.058], [9.604, 4.449, 5.451], [4.163, 2.306, 6.757], [4.399, 7.257, 1.06], [4.745, 7.364, 6.262], [7.008, 1.212, 2.341], [0.643, 6.354, 8.787], [8.373, 0.001, 7.725], [4.569, 4.381, 0.301], [1.106, 9.752, 4.572], [2.998, 9.504, 9.883]], "Y": [[6.985, 2.999, 6.364], [3.624, 4.475, 4.467], [8.283, 7.132, 6.15], [3.224, 1.755, 2.023], [7.188, 5.673, 9.498], [10.043, 0.94, 0.447], [5.879, 1.423, 9.809]]}}, "structure_relaxed_by_dft": {"cubic_cell_side_angstrom": 10.236, "positions_angstrom": {"Al": [[8.745, 8.95, 3.126], [0.705, 6.778, 3.79], [0.441, 9.019, 7.591], [5.927, 8.482, 8.826], [6.276, 6.975, 3.652], [3.458, 5.004, 7.85], [6.012, 3.9, 2.635], [3.189, 9.449, 6.888], [3.332, 8.14, 3.703]], "O": [[9.737, 10.082, 8.683], [8.148, 1.373, 7.006], [8.05, 4.849, 5.683], [2.396, 9.636, 3.579], [3.598, 0.84, 6.608], [4.322, 3.479, 2.739], [5.408, 2.294, 7.855], [2.222, 9.161, 8.439], [4.117, 5.902, 6.429], [9.539, 8.949, 1.54], [1.467, 9.441, 6.138], [9.712, 5.236, 8.971], [4.969, 2.891, 5.45], [6.117, 4.239, 0.852], [7.038, 9.881, 8.646], [3.924, 5.694, 1.095], [3.762, 8.381, 5.407], [7.9, 7.547, 3.699], [5.853, 5.324, 3.611], [2.451, 6.646, 3.834], [7.795, 1.327, 0.867], [0.758, 2.019, 2.144], [4.55, 9.885, 9.529], [6.989, 7.199, 7.986], [10.065, 2.604, 9.326], [8.284, 6.788, 0.652], [3.146, 8.209, 0.684], [0.062, 5.868, 5.127], [2.188, 2.815, 4.068], [4.634, 8.332, 7.567], [2.174, 0.407, 0.428], [5.44, 0.999, 1.827], [0.334, 0.906, 4.459], [3.101, 3.503, 7.041], [0.158, 7.283, 7.522], [10.074, 3.741, 6.846], [2.094, 5.757, 8.557], [0.117, 6.497, 2.237], [0.065, 8.531, 4.132], [9.822, 3.403, 4.234], [4.803, 7.714, 2.676], [4.795, 4.964, 9.001], [5.633, 7.463, 0.059], [6.086, 7.36, 5.388], [8.906, 9.147, 6.626], [3.904, 2.921, 0.202], [0.539, 7.367, 10.045], [7.075, 2.633, 3.148], [7.696, 0.071, 3.225], [7.81, 3.783, 8.345]], "Si": [[0.691, 2.334, 3.721], [9.454, 3.699, 8.38], [9.711, 7.364, 1.049], [9.604, 4.443, 5.45], [4.18, 2.312, 6.78], [4.39, 7.25, 1.059], [4.751, 7.372, 6.262], [7.011, 1.224, 2.325], [0.645, 6.367, 8.776], [8.37, 10.226, 7.731], [4.555, 4.391, 0.284], [1.098, 9.746, 4.57], [2.994, 9.505, 9.893]], "Y": [[7.0, 2.979, 6.366], [3.621, 4.427, 4.502], [8.27, 7.123, 6.151], [3.203, 1.79, 2.035], [7.214, 5.648, 9.515], [10.055, 0.962, 0.433], [5.885, 1.422, 9.816]]}}, "run_times": ["a learned potential's quench at 7 K/ps in LAMMPS, 4 melts to a run, 4 runs (398 to 403 atoms): 4,813 to 4,855 s each on 4 vCPUs (AMD EPYC).", "a learned potential's quench of 6 small cells in LAMMPS (79 atoms): 268 s on 4 vCPUs (Intel Xeon).", "r²SCAN relaxation, 6 runs (79 atoms): 21 to 41 s each on 16 vCPUs (AMD EPYC).", "r²SCAN single point, 6 runs (79 atoms): 6 to 16 s each on 16 vCPUs (AMD EPYC, Intel Xeon).", "HSE06 single point, 6 runs (79 atoms): 11 to 39 s each on 16 vCPUs (AMD EPYC, Intel Xeon)."]}